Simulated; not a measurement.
{"formula": "Fr2SiF6", "space_group": "Fm-3m", "property": "relaxed structure and formation energy", "method": {"name": "r²SCAN", "program": "dft", "known_error": "On oxides and halides in our tests, it missed measured formation enthalpies by 0.07 eV per atom and volumes by 1% on average."}, "notes": ["A learned potential took the relaxation's first steps, and DFT finished it. No distortion of lower symmetry was looked for, except any that an order of spins or orbitals brings, so the crystal may be unstable against one.", "The values with spin–orbit coupling rest on a further run, with no atom moved. All the others leave it out.", "The hull is built from a list of measured and predicted phases of these elements, in the same method. Most of those were relaxed by a learned potential and then loosely by DFT, which in a few left the potential's cell as it was.", "Nearly all the compounds of Fr from which the hull is built are copies of like elements' compounds, so a missing competing phase is likelier than usual.", "Francium has no stable isotope, so this crystal is radioactive.", "The gap of a halide in r²SCAN is typically 25 to 35% too narrow, by our tests."], "values": {"formation_energy_eV_per_atom": -3.39, "energy_above_hull_meV_per_atom": 0, "band_gap_eV": 7.5, "gap_is_direct": true, "least_direct_gap_eV": 7.5, "density_g_per_cm3": 5.21, "volume_Å3_per_atom": 20.83, "magnetic_order": "none", "formation_energy_with_spin_orbit_eV_per_atom": -3.388, "band_gap_with_spin_orbit_eV": 7.43, "least_direct_gap_with_spin_orbit_eV": 7.51, "dimensions_of_bonding": 3, "is_polar": false, "nearest_neighbours_Å": {"Si–F": 1.7, "Fr–F": 3.26}, "neighbours": {"Fr": "12 F at 3.26 Å", "Si": "6 F at 1.70 Å [SiF₆ octahedron]", "F": "1 Si at 1.70 Å and 4 Fr at 3.26 Å"}, "shortest_distances_of_other_pairs_Å": {"Fr–Si": 3.93}, "lowest_mixture_of_other_formulas": [{"formula": "Fr3SiF7", "space_group": "P4/mbm", "share_of_atoms": 0.611, "formation_energy_eV_per_atom": -3.281, "structure_is_by_analogy": true}, {"formula": "FrSiF5", "space_group": "Imm2", "share_of_atoms": 0.389, "formation_energy_eV_per_atom": -3.337, "structure_is_by_analogy": true}], "energy_above_that_mixture_meV_per_atom": -87}, "structure": {"cell": {"a": 9.085}, "sites": [["Fr", "8c", 0.25, 0.25, 0.25], ["Si", "4a", 0, 0, 0], ["F", "24e", 0.1871, 0, 0]], "relaxed_in": "r²SCAN", "before_relaxation": {"source": "a guess, made by putting other elements into another crystal's structure, with its cell estimated from like compounds, by learned potentials and a fit to DFT's volumes", "space_group": "Fm-3m", "cell": {"a": 9.046}, "sites": [["Fr", "8c", 0.25, 0.25, 0.25], ["Si", "4a", 0, 0, 0], ["F", "24e", 0.1914, 0, 0]]}}, "notes_on_the_results": {"notes": ["The formation energy is relative to bcc Fr (a calculated form, as the solid has never been made), diamond Si and F₂ molecules.", "Another structure of this formula, one built by analogy with a form of K₂SiF₆, in space group P6_3mc, lies 9 meV per atom above the crystal.", "The relaxed crystal is itself among the listed phases, one built by analogy with a form of Cs₂SiF₆.", "No moments survive from a start with parallel spins.", "The band gap is direct, at Γ. The valence bands are as high at a point near k = (0.29, 0.29, 0.29), to within 0.01 eV. Here k is in the reciprocal axes of the conventional cell."]}, "run_times": {"relaxation_and_ground_state": ["The learned potential PET-MAD, first guess at the structure, which DFT may not use (9 atoms): 10 s on 4 vCPUs (AMD EPYC).", "r²SCAN single point, 3 runs (9 atoms): from 6 s (6×6×6 k-mesh) to 14 s (4×4×4 k-mesh, spin-polarised) on 4 vCPUs (Intel Xeon), summing to 28 s.", "r²SCAN relaxation (9 atoms, 4×4×4 k-mesh, 5 steps): 26 s on 4 vCPUs (Intel Xeon).", "r²SCAN single point with band energies, 2 runs (9 atoms, 4×4×4 k-mesh): 4 s (bands at 9 k-points) and 15 s (bands at 33 k-points) on 4 vCPUs (Intel Xeon).", "r²SCAN+SOC single point with band energies (9 atoms, 3×3×3 k-mesh, bands at 8 k-points): 48 s on 4 vCPUs (Intel Xeon).", "Together these used 8.7 vCPU-minutes."]}}